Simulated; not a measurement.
{"formula": "RaAc2MnS5", "space_group": "I4/mcm", "property": "altermagnetism and spin splitting", "method": {"name": "r²SCAN+rVV10", "program": "dft", "known_error": "Its classing of a given order agreed with a second analysis for all 137 antiferromagnets in our tests, so it is as sure as the calculated order and structure."}, "notes": ["The values leave out spin–orbit coupling.", "The remaining notes are on the crystal's structure and ground state.", "Nearly all the compounds of Ra from which the hull is built are copies of like elements' compounds, so a missing competing phase is likelier than usual.", "Without a U, the gap in r²SCAN+rVV10 of a compound with moments on an open d shell can be several times too narrow.", "r²SCAN+rVV10 can choose the wrong magnetic order, or give one to a crystal that really has none."], "values": {"is_altermagnet": false, "largest_spin_moment_within_a_sphere_μB": 4.01}, "structure": {"cell": {"a": 8.242, "c": 13.944}, "sites": [["Ra", "4a", 0, 0, 0.25], ["Mn", "4b", 0, 0.5, 0.25], ["Ac", "8h", 0.1625, 0.6625, 0], ["S", "4c", 0, 0, 0], ["S", "16l", 0.1494, 0.6494, 0.3627]], "relaxed_in": "r²SCAN+rVV10", "starting_structure": "a guess, made by putting other elements into another crystal's structure, with its cell estimated from like compounds, by learned potentials and a fit to DFT's volumes"}, "ground_state": {"method": "r²SCAN+rVV10", "program": "dft", "energy_above_hull_meV_per_atom": 0, "magnetic_order": "antiferromagnetic"}, "notes_on_the_results": {"notes": ["In the calculated order, spins are opposed in all of the Mn–Mn pairs at 5.83 Å and in all at 6.97 Å. The real crystal's pattern can be another.", "It isn't an altermagnet, since an inversion takes one spin's atoms to the other's, which makes the two spins' bands the same at every k-point. None of the orders that were searched is one."]}}